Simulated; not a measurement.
{"material": "amorphous Al₄₅Si₄₂La₁₃ oxynitride with 33% N", "family": "silicate, aluminate and oxynitride glasses", "design": {"Al": 45, "Mg": 0, "Sr": 0, "La": 13, "Y": 0, "Sc": 0, "Ta": 0, "Ti": 0, "nitrogen": 33}, "nominal_atomic_percent": {"Al": 18.23, "Si": 17.02, "La": 5.27, "O": 39.85, "N": 19.63}, "method": "One small cell of this glass, which a learned potential quenched from the melt. r²SCAN in the DFT code relaxed the atoms without spin, in a cell whose volume the potential had set, and HSE06 was run on the result. A gap lies between a cell's highest filled and lowest empty levels at Γ, so tail and defect states count. The formation energy is from the elements' crystals and O₂ and N₂ molecules, with no correction. The quench is many orders of magnitude faster than any real melt's, and the glass has no hydrogen or pores, so a deposited film may be denser or lighter. This composition may crystallise, unmix or lose nitrogen when it is really melted.", "check_against_measurements": "None of these values has been checked against measurements.", "atoms_in_the_cell": {"Al": 15, "La": 4, "N": 15, "O": 32, "Si": 13}, "shows_crystalline_order": false, "formation_energy_ev_per_atom": -2.494, "r2scan_gap_ev": 3.489, "hse06_gap_ev": 4.597, "relaxation": {"converged": true, "steps": 7, "energy_change_ev": -0.107, "largest_force_left_ev_per_angstrom": 0.03}, "structure_from_the_learned_potential": {"cubic_cell_side_angstrom": 9.95, "positions_angstrom": {"Al": [[5.11, 0.777, 2.349], [7.805, 5.708, 0.655], [6.878, 1.643, 0.58], [9.31, 4.186, 8.024], [6.797, 6.246, 3.513], [1.857, 3.59, 2.023], [3.425, 0.842, 7.501], [7.467, 9.279, 2.695], [5.284, 5.327, 8.797], [4.586, 7.675, 5.367], [2.387, 3.378, 8.864], [5.695, 0.829, 5.207], [5.221, 4.01, 1.773], [6.618, 2.301, 7.457], [0.914, 5.703, 9.752]], "La": [[1.568, 5.805, 6.051], [2.865, 7.6, 2.402], [6.215, 8.721, 8.996], [8.413, 3.239, 3.268]], "N": [[5.955, 4.566, 3.409], [6.858, 6.604, 5.387], [3.624, 4.242, 5.445], [1.207, 9.737, 3.741], [3.499, 4.293, 2.48], [9.197, 9.424, 1.814], [2.793, 1.638, 9.083], [6.163, 4.158, 7.08], [0.552, 6.925, 1.143], [8.27, 5.706, 2.474], [3.445, 9.153, 8.622], [5.779, 9.034, 5.821], [0.602, 8.095, 6.234], [4.858, 1.88, 6.708], [0.719, 6.96, 3.857]], "O": [[6.541, 6.419, 8.076], [4.043, 0.978, 3.892], [8.48, 8.787, 4.524], [9.598, 2.605, 5.204], [7.935, 7.482, 0.302], [1.824, 6.652, 8.54], [3.966, 9.818, 1.303], [4.319, 6.756, 9.386], [8.493, 2.701, 7.705], [9.692, 0.545, 7.039], [9.14, 5.08, 9.535], [1.621, 9.649, 0.92], [6.525, 0.728, 3.56], [8.028, 8.499, 7.143], [6.608, 1.251, 8.86], [4.149, 6.418, 4.108], [1.036, 1.968, 2.151], [8.711, 5.285, 6.808], [1.092, 4.057, 7.814], [6.561, 0.002, 1.218], [3.33, 8.601, 4.489], [0.594, 4.557, 2.788], [9.815, 8.712, 9.0], [1.811, 4.256, 0.345], [7.342, 1.442, 5.992], [8.118, 2.624, 1.219], [6.13, 4.903, 0.408], [3.907, 4.168, 8.213], [5.394, 2.294, 1.407], [2.481, 0.663, 6.06], [6.416, 7.868, 2.953], [3.672, 7.078, 6.802]], "Si": [[9.933, 6.093, 2.607], [7.107, 5.589, 6.748], [3.243, 7.468, 8.347], [4.546, 3.602, 6.666], [2.936, 0.212, 0.025], [7.28, 8.268, 5.668], [9.418, 8.218, 0.579], [8.93, 1.775, 6.376], [9.643, 8.902, 7.381], [2.723, 0.17, 4.569], [0.7, 0.36, 2.163], [0.266, 8.422, 4.601], [4.288, 4.74, 3.962]]}}, "structure_relaxed_by_dft": {"cubic_cell_side_angstrom": 9.95, "positions_angstrom": {"Al": [[5.085, 0.799, 2.353], [7.812, 5.706, 0.65], [6.877, 1.654, 0.579], [9.312, 4.181, 7.997], [6.808, 6.229, 3.522], [1.862, 3.597, 2.025], [3.435, 0.839, 7.503], [7.438, 9.275, 2.68], [5.302, 5.303, 8.776], [4.603, 7.666, 5.343], [2.37, 3.375, 8.863], [5.71, 0.833, 5.22], [5.24, 4.014, 1.795], [6.617, 2.305, 7.461], [0.914, 5.703, 9.728]], "La": [[1.613, 5.813, 6.013], [2.845, 7.592, 2.418], [6.223, 8.739, 9.024], [8.395, 3.245, 3.265]], "N": [[5.949, 4.555, 3.439], [6.826, 6.611, 5.397], [3.633, 4.246, 5.446], [1.2, 9.746, 3.742], [3.508, 4.294, 2.479], [9.191, 9.436, 1.822], [2.795, 1.64, 9.086], [6.149, 4.171, 7.107], [0.552, 6.902, 1.143], [8.276, 5.708, 2.473], [3.461, 9.152, 8.618], [5.777, 9.034, 5.813], [0.601, 8.104, 6.244], [4.857, 1.882, 6.71], [0.696, 6.974, 3.865]], "O": [[6.576, 6.412, 8.105], [4.008, 0.989, 3.882], [8.472, 8.782, 4.539], [9.604, 2.561, 5.195], [7.944, 7.493, 0.338], [1.853, 6.648, 8.535], [3.966, 9.825, 1.296], [4.34, 6.75, 9.359], [8.483, 2.696, 7.705], [9.686, 0.546, 7.065], [9.141, 5.091, 9.504], [1.609, 9.634, 0.903], [6.505, 0.745, 3.552], [8.022, 8.513, 7.155], [6.569, 1.251, 8.865], [4.115, 6.414, 4.097], [1.064, 1.965, 2.12], [8.705, 5.267, 6.773], [1.094, 4.072, 7.803], [6.559, 0.008, 1.209], [3.328, 8.6, 4.487], [0.618, 4.567, 2.811], [9.822, 8.689, 9.004], [1.806, 4.258, 0.339], [7.332, 1.454, 5.995], [8.126, 2.624, 1.206], [6.135, 4.905, 0.411], [3.893, 4.148, 8.205], [5.396, 2.305, 1.412], [2.488, 0.632, 6.071], [6.42, 7.847, 2.938], [3.698, 7.085, 6.794]], "Si": [[9.93, 6.083, 2.617], [7.106, 5.598, 6.754], [3.263, 7.469, 8.331], [4.538, 3.596, 6.669], [2.933, 0.207, 0.023], [7.278, 8.27, 5.68], [9.436, 8.222, 0.598], [8.925, 1.772, 6.375], [9.64, 8.905, 7.395], [2.718, 0.169, 4.574], [0.708, 0.367, 2.155], [0.252, 8.437, 4.616], [4.283, 4.742, 3.965]]}}, "run_times": ["a learned potential's quench at 7 K/ps in LAMMPS, 4 melts to a run, 4 runs (400 to 402 atoms): 3,031 to 3,490 s each on 4 vCPUs (Intel Xeon).", "a learned potential's quench of 6 small cells in LAMMPS (79 atoms): 209 s on 4 vCPUs (AMD EPYC).", "r²SCAN relaxation, 6 runs (79 to 81 atoms): 18 to 94 s each on 16 vCPUs (AMD EPYC).", "r²SCAN single point, 6 runs (79 to 81 atoms): 7 to 16 s each on 16 vCPUs (AMD EPYC, Intel Xeon).", "HSE06 single point, 6 runs (79 to 81 atoms): 17 to 24 s each on 16 vCPUs (AMD EPYC, Intel Xeon)."]}